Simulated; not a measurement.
{"formula": "FrP7", "space_group": "Pbcm", "property": "relaxed structure and formation energy", "method": {"name": "r²SCAN+rVV10", "program": "dft", "known_error": "On compounds with a large volume per atom in our tests, it missed measured formation enthalpies by 0.06 eV per atom and volumes by 1.7% on average."}, "notes": ["The values with spin–orbit coupling rest on a further run, with no atom moved. All the others leave it out.", "The hull is built from a list of measured and predicted phases of these elements, in the same method. Most of those were relaxed by a learned potential and then loosely by DFT, which in a few left the potential's cell as it was.", "A label such as P1 counts that element's sites, in the structure's order.", "Nearly all the compounds of Fr from which the hull is built are copies of like elements' compounds, so a missing competing phase is likelier than usual.", "Francium has no stable isotope, so this crystal is radioactive.", "The gap in r²SCAN+rVV10 is typically 20 to 30% too narrow, by our tests."], "structure": {"cell": {"a": 9.219, "b": 9.584, "c": 9.712}, "sites": [["Fr", "4c", 0.2148, 0.25, 0], ["P", "4d", 0.0866, 0.6857, 0.25], ["P", "4d", 0.2534, 0.5313, 0.25], ["P", "4d", 0.4399, 0.6647, 0.25], ["P", "8e", 0.1653, 0.6263, 0.6348], ["P", "8e", 0.3941, 0.6774, 0.5895]], "relaxed_in": "r²SCAN+rVV10", "before_relaxation": {"source": "a guess, made by putting other elements into another crystal's structure, with its cell estimated from like compounds, by learned potentials and a fit to DFT's volumes", "space_group": "Pbcm", "cell": {"a": 9.338, "b": 9.713, "c": 9.794}, "sites": [["Fr", "4c", 0.2167, 0.25, 0], ["P", "4d", 0.0879, 0.6793, 0.25], ["P", "4d", 0.2586, 0.533, 0.25], ["P", "4d", 0.4374, 0.6716, 0.25], ["P", "8e", 0.159, 0.6322, 0.6359], ["P", "8e", 0.3862, 0.6766, 0.5873]]}}, "values": {"formation_energy_eV_per_atom": -0.242, "energy_above_hull_meV_per_atom": 0, "band_gap_eV": 1.41, "gap_is_direct": true, "least_direct_gap_eV": 1.41, "density_g_per_cm3": 3.4, "volume_Å3_per_atom": 26.82, "magnetic_order": "none", "formation_energy_with_spin_orbit_eV_per_atom": -0.243, "band_gap_with_spin_orbit_eV": 1.41, "least_direct_gap_with_spin_orbit_eV": 1.41, "dimensions_of_bonding": 3, "is_polar": false, "nearest_neighbours_Å": {"P–P": 2.13, "Fr–P": 3.65}, "neighbours": {"Fr": "12 P at 3.65 to 4.09 Å [2 more P at 4.50 Å]", "P1": "3 P (1 at 2.13 and 2 at 2.24 Å) and 2 Fr at 3.74 Å", "P2": "2 P at 2.13 and 2.14 Å (99° apart) and 2 Fr at 3.65 Å", "P3": "3 P (1 at 2.14 and 2 at 2.21 Å) and 2 Fr at 4.09 Å", "P4": "3 P (1 at 2.21 and 2 at 2.24 Å) and 2 Fr at 3.86 and 3.92 Å", "P5": "3 P (2 at 2.21 and 1 at 2.23 Å) and 1 Fr at 3.77 Å"}, "lowest_mixture_of_other_formulas": [{"formula": "FrP11", "space_group": "P2_1/m", "share_of_atoms": 0.5, "formation_energy_eV_per_atom": -0.161, "structure_is_by_analogy": true}, {"formula": "FrP5", "space_group": "Pmc2_1", "share_of_atoms": 0.5, "formation_energy_eV_per_atom": -0.305, "structure_is_by_analogy": true}], "energy_above_that_mixture_meV_per_atom": -9}, "notes_on_the_results": {"notes": ["DFT reaches this structure both by itself and after a learned potential has taken the relaxation's first steps. No distortion of lower symmetry was looked for, except any that an order of spins or orbitals brings, so the crystal may be unstable against one.", "The formation energy is relative to bcc Fr (a calculated form, as the solid has never been made) and black P (measured enthalpies usually start from red P or else from white P, which lies higher).", "No other structure of this formula was found to lie lower.", "The relaxed crystal is itself among the listed phases, one built by analogy with a form of CsP₇.", "No moments survive from a start with parallel spins.", "The band gap is direct, at Γ. The conduction bands are as low at a point near k = (0, 0, 0.17), to within 0.01 eV. Here k is in the reciprocal axes of the conventional cell."]}, "run_times": {"relaxation_and_ground_state": ["The learned potential PET-MAD, first guess at the structure, which DFT may not use (32 atoms): 21 s on 4 vCPUs (AMD EPYC).", "r²SCAN+rVV10 single point, 3 runs (32 atoms): from 34 s (54 k-points) to 64 s (3×3×3 k-mesh, spin-polarised) on 16 vCPUs (Intel Xeon), summing to 2.6 min.", "r²SCAN+rVV10 single point (32 atoms, 8 k-points): 44 s on 4 vCPUs (Intel Xeon).", "r²SCAN+rVV10 relaxation, 2 runs (32 atoms): 69 s (8 k-points, 6 steps) and 4.3 min (3×3×3 k-mesh, 15 steps) on 16 vCPUs (Intel Xeon).", "r²SCAN+rVV10 single point with band energies, 2 runs (32 atoms, 3×3×3 k-mesh): 48 s (bands at 47 k-points) and 48 s (bands at 4 k-points) on 16 vCPUs (Intel Xeon).", "r²SCAN+rVV10+SOC single point with band energies (32 atoms, 8 k-points, bands at 13 k-points): 4.5 min on 16 vCPUs (Intel Xeon).", "Together these used 3.9 vCPU-hours."]}}